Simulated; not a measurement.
{"series": "Wet etching by HF₂⁻, with no further water molecules: MH₂ with two M′H₃ groups, one of which leaves", "what_changes": "the elements M and M′", "about": "These values are gathered from the members' own records, and the series may have further members that aren't given here. A pair of members is compared in the methods that have both. The methods disagree on it if two put it in opposite orders, each by more than any stated margin, and it's otherwise too close to tell if one is within that margin. Signs are counted likewise. A percentage is null where the mean size is within the margin. Agreement between methods doesn't show that they're right.", "quantities": [{"quantity": "the free-energy barrier at 25 °C, in kJ/mol, as the largest rise from the separate reactants, their complex or an intermediate", "methods_and_checks": ["Each cluster is a free molecule, whose name gives the bond that breaks after a dash, or as atoms 1 and 2 of its SMILES, and one step's rate isn't a film's etch rate. The functionals' values are def2-TZVPD single points by PySCF 2.15.1, in SMD water unless another continuum is named, on B3LYP-D4's structures, which a learned potential proposed, and with B3LYP-D4's vibrations. Any CCSD(T) is Psi4 1.11's DLPNO, with MP2's correction to the basis limit and ωB97M-V's solvation. The separate reactants are the cluster alone, and the etchant with its waters, each at 1 mol/L but for water, which is pure. Every method's barrier is along the path whose top is the lowest found by ωB97M-V, though it may start from a minimum beside that path, and every method's highest free energy is on that same path, which needn't be the lowest by the other methods. These calculations missed their check against measurements. ωB97M-V's barriers are 13 kJ/mol (17%) off on average for molecules in water, and order 49 of 53 clearly different pairs rightly, but its differences are about as far off as the measured ones are large. Against films' etch rates it's 27 kJ/mol (30%) off for Si, Ge and their compounds, and 44 (54%) too low for metals' oxides. It orders only 24 of 35 clear pairs of films rightly, and wrongly makes nitride faster than silica in dilute HF, and Ge slower than Si in H₂O₂.", "The continuum alone hydrates a small ion too weakly, so with few waters the separate reactants lie too high, by tens of kJ/mol where there are none, and the levels above them are too low. The barrier can still be much higher, with so little water to carry a proton or hydrate the group that leaves."], "members": [{"member": "SiH₂(SiH₃)–SiH₃", "note": "Associative.", "ωB97M-V": 73.6, "PBE0-D3(BJ)": 83.4, "r²SCAN-D4": 76.0, "LC-ωPBE-D3(BJ)": 95.6, "CCSD(T)": 82.7, "ωB97M-V in C-PCM": 75.1}, {"member": "SiH₂(GeH₃)–GeH₃", "note": "Associative.", "ωB97M-V": 62.2, "PBE0-D3(BJ)": 71.3, "r²SCAN-D4": 65.0, "LC-ωPBE-D3(BJ)": 86.7, "CCSD(T)": 62.7, "ωB97M-V in C-PCM": 60.5}, {"member": "GeH₂(SiH₃)–SiH₃", "note": "Direct.", "ωB97M-V": 139.0, "PBE0-D3(BJ)": 146.2, "r²SCAN-D4": 137.7, "LC-ωPBE-D3(BJ)": 154.5, "CCSD(T)": 155.7, "ωB97M-V in C-PCM": 142.7}, {"member": "GeH₂(GeH₃)–GeH₃", "note": "Direct.", "ωB97M-V": 131.8, "PBE0-D3(BJ)": 135.7, "r²SCAN-D4": 129.1, "LC-ωPBE-D3(BJ)": 151.6, "ωB97M-V in C-PCM": 130.2}], "agreement": {"margin": 4.0, "all methods": {"on_each_member's_sign": {"agree": 4, "disagree": 0}, "on_each_pair's_order": {"agree": 5, "disagree": 0, "too_close_to_tell": 1}}, "PBE0-D3(BJ) against ωB97M-V": {"on_each_member's_sign": {"agree": 4, "disagree": 0}, "on_each_pair's_order": {"agree": 6, "disagree": 0}, "mean_difference": 7.5, "mean_absolute_difference_as_percent_of_the_mean_size": 7.4, "mean_absolute_difference_in_changes_between_members_as_percent_of_their_mean_size": 6.8}, "r²SCAN-D4 against ωB97M-V": {"on_each_member's_sign": {"agree": 4, "disagree": 0}, "on_each_pair's_order": {"agree": 6, "disagree": 0}, "mean_difference": 0.3, "mean_absolute_difference_as_percent_of_the_mean_size": 2.3, "mean_absolute_difference_in_changes_between_members_as_percent_of_their_mean_size": 7.0}, "LC-ωPBE-D3(BJ) against ωB97M-V": {"on_each_member's_sign": {"agree": 4, "disagree": 0}, "on_each_pair's_order": {"agree": 5, "disagree": 0, "too_close_to_tell": 1}, "mean_difference": 20.4, "mean_absolute_difference_as_percent_of_the_mean_size": 20.1, "mean_absolute_difference_in_changes_between_members_as_percent_of_their_mean_size": 10.1}, "ωB97M-V in C-PCM against ωB97M-V": {"on_each_member's_sign": {"agree": 4, "disagree": 0}, "on_each_pair's_order": {"agree": 6, "disagree": 0}, "mean_difference": 0.475, "mean_absolute_difference_as_percent_of_the_mean_size": 2.1, "mean_absolute_difference_in_changes_between_members_as_percent_of_their_mean_size": 6.7}, "CCSD(T) against ωB97M-V": {"on_each_member's_sign": {"agree": 3, "disagree": 0}, "on_each_pair's_order": {"agree": 3, "disagree": 0}, "mean_difference": 8.77, "mean_absolute_difference_as_percent_of_the_mean_size": 9.6, "mean_absolute_difference_in_changes_between_members_as_percent_of_their_mean_size": 21.1}}}, {"quantity": "the path's highest free energy above the separate reactants at 25 °C, in kJ/mol", "methods_and_checks": ["Each cluster is a free molecule, whose name gives the bond that breaks after a dash, or as atoms 1 and 2 of its SMILES, and one step's rate isn't a film's etch rate. The functionals' values are def2-TZVPD single points by PySCF 2.15.1, in SMD water unless another continuum is named, on B3LYP-D4's structures, which a learned potential proposed, and with B3LYP-D4's vibrations. Any CCSD(T) is Psi4 1.11's DLPNO, with MP2's correction to the basis limit and ωB97M-V's solvation. The separate reactants are the cluster alone, and the etchant with its waters, each at 1 mol/L but for water, which is pure. Every method's barrier is along the path whose top is the lowest found by ωB97M-V, though it may start from a minimum beside that path, and every method's highest free energy is on that same path, which needn't be the lowest by the other methods. These calculations missed their check against measurements. ωB97M-V's barriers are 13 kJ/mol (17%) off on average for molecules in water, and order 49 of 53 clearly different pairs rightly, but its differences are about as far off as the measured ones are large. Against films' etch rates it's 27 kJ/mol (30%) off for Si, Ge and their compounds, and 44 (54%) too low for metals' oxides. It orders only 24 of 35 clear pairs of films rightly, and wrongly makes nitride faster than silica in dilute HF, and Ge slower than Si in H₂O₂.", "The continuum alone hydrates a small ion too weakly, so with few waters the separate reactants lie too high, by tens of kJ/mol where there are none, and the levels above them are too low. The barrier can still be much higher, with so little water to carry a proton or hydrate the group that leaves."], "members": [{"member": "SiH₂(SiH₃)–SiH₃", "ωB97M-V": 73.6, "PBE0-D3(BJ)": 83.4, "r²SCAN-D4": 76.0, "LC-ωPBE-D3(BJ)": 95.6, "CCSD(T)": 82.7, "ωB97M-V in C-PCM": 75.1}, {"member": "SiH₂(GeH₃)–GeH₃", "ωB97M-V": 62.2, "PBE0-D3(BJ)": 71.3, "r²SCAN-D4": 65.0, "LC-ωPBE-D3(BJ)": 86.7, "CCSD(T)": 62.7, "ωB97M-V in C-PCM": 60.5}, {"member": "GeH₂(SiH₃)–SiH₃", "ωB97M-V": 139.0, "PBE0-D3(BJ)": 146.2, "r²SCAN-D4": 137.7, "LC-ωPBE-D3(BJ)": 154.5, "CCSD(T)": 155.7, "ωB97M-V in C-PCM": 142.7}, {"member": "GeH₂(GeH₃)–GeH₃", "ωB97M-V": 131.8, "PBE0-D3(BJ)": 135.7, "r²SCAN-D4": 129.1, "LC-ωPBE-D3(BJ)": 151.6, "ωB97M-V in C-PCM": 130.2}], "agreement": {"margin": 4.0, "all methods": {"on_each_member's_sign": {"agree": 4, "disagree": 0}, "on_each_pair's_order": {"agree": 5, "disagree": 0, "too_close_to_tell": 1}}, "PBE0-D3(BJ) against ωB97M-V": {"on_each_member's_sign": {"agree": 4, "disagree": 0}, "on_each_pair's_order": {"agree": 6, "disagree": 0}, "mean_difference": 7.5, "mean_absolute_difference_as_percent_of_the_mean_size": 7.4, "mean_absolute_difference_in_changes_between_members_as_percent_of_their_mean_size": 6.8}, "r²SCAN-D4 against ωB97M-V": {"on_each_member's_sign": {"agree": 4, "disagree": 0}, "on_each_pair's_order": {"agree": 6, "disagree": 0}, "mean_difference": 0.3, "mean_absolute_difference_as_percent_of_the_mean_size": 2.3, "mean_absolute_difference_in_changes_between_members_as_percent_of_their_mean_size": 7.0}, "LC-ωPBE-D3(BJ) against ωB97M-V": {"on_each_member's_sign": {"agree": 4, "disagree": 0}, "on_each_pair's_order": {"agree": 5, "disagree": 0, "too_close_to_tell": 1}, "mean_difference": 20.4, "mean_absolute_difference_as_percent_of_the_mean_size": 20.1, "mean_absolute_difference_in_changes_between_members_as_percent_of_their_mean_size": 10.1}, "ωB97M-V in C-PCM against ωB97M-V": {"on_each_member's_sign": {"agree": 4, "disagree": 0}, "on_each_pair's_order": {"agree": 6, "disagree": 0}, "mean_difference": 0.475, "mean_absolute_difference_as_percent_of_the_mean_size": 2.1, "mean_absolute_difference_in_changes_between_members_as_percent_of_their_mean_size": 6.7}, "CCSD(T) against ωB97M-V": {"on_each_member's_sign": {"agree": 3, "disagree": 0}, "on_each_pair's_order": {"agree": 3, "disagree": 0}, "mean_difference": 8.77, "mean_absolute_difference_as_percent_of_the_mean_size": 9.6, "mean_absolute_difference_in_changes_between_members_as_percent_of_their_mean_size": 21.1}}}]}